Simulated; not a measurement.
{"formula": "La7Rh2Te2", "space_group": "Cm", "property": "a calculation that gave no result", "of": {"calculation": "the analysis of the Fermi level"}, "method": {"name": "the analysis of the Fermi level, for the crystal as relaxed in r²SCAN", "program": "dft"}, "caution": "The crystal's structure or ground state is in some doubt; see the notes after the results.", "structure": {"cell": {"a": 19.327, "b": 4.114, "c": 10.108, "beta": 119.71}, "sites": [["La", "2a", 0, 0, 0], ["La", "2a", 0.0286, 0, 0.6719], ["La", "2a", 0.2145, 0, 0.0656], ["La", "2a", 0.346, 0, 0.6049], ["La", "2a", 0.4755, 0, 0.3202], ["La", "2a", 0.6608, 0, 0.3224], ["La", "2a", 0.7007, 0, 0.7083], ["Rh", "2a", 0.1051, 0, 0.4708], ["Rh", "2a", 0.6045, 0, 0.8901], ["Te", "2a", 0.352, 0, 0.9428], ["Te", "2a", 0.844, 0, 0.3463]], "relaxed_in": "r²SCAN", "starting_structure": "a guess, made by putting other elements into another crystal's structure, and relaxing or resizing it with learned potentials"}, "ground_state": {"method": "r²SCAN", "program": "dft", "energy_above_hull_meV_per_atom": 53, "magnetic_order": "ferrimagnetic", "kind_of_order_is_decided_in_this_method": false}, "notes_on_the_results": {"notes": ["The DFT code has no result, since this run didn't finish.", "The remaining notes are on the crystal's structure and ground state.", "The crystal's relaxation began in space group Imm2 with 11 atoms in the primitive cell, and didn't keep that symmetry.", "DFT often gives a metal weak moments that the real one lacks, so this one's may not be real.", "Against the structure on which the magnetic orders were first compared, the lowest one's relaxation strains the crystal by up to 2.1% and shifts atoms by up to 0.56 Å."]}, "run_times": {"this_calculation": ["r²SCAN single point with density of states, 2 runs (22 atoms, 9×9×9 k-mesh, 17×17×17 k-mesh for the density of states, spin-polarised): 97 min to 1.8 h each on 32 vCPUs (AMD EPYC).", "r²SCAN single point with density of states, out of memory (22 atoms, 14×14×14 k-mesh, 17×17×17 k-mesh for the density of states, spin-polarised): 46 s on 16 vCPUs (AMD EPYC).", "Together these used 110 vCPU-hours."]}}